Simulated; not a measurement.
{"formula": "AgRuF5", "space_group": "C2/c", "property": "Bader charges", "method": {"name": "r²SCAN, with Bader's analysis of the density", "program": "our DFT code", "known_error": "In our tests on over 100 crystals, our DFT code's and VASP's mean charges of an element differed by 0.01 e in the median, and by about 0.3 e at most, in perchlorates, where our DFT code's match a calculation with all the electrons."}, "notes": ["Sites are numbered by element in the order of the structure's list, and are given only where an element's atoms differ by 0.05 e or more.", "A Bader charge is not an oxidation state: in a salt it's usually smaller, and in an alloy it also counts how the atoms share the space.", "Our own script averages the atoms' charges, and gives any maximum of the density on a bond between two like atoms of a non-metal or metalloid to those atoms.", "The remaining notes are on the crystal's structure and ground state.", "r²SCAN can choose the wrong magnetic order, or give one to a crystal that really has none."], "caution": "The crystal's structure or ground state is in some doubt; see the notes after the results.", "structure": {"cell": {"a": 8.91, "b": 10.148, "c": 6.214, "beta": 126.91}, "sites": [["Ag", "4e", 0, 0.1121, 0.25], ["Ru", "4c", 0.25, 0.25, 0], ["F", "4e", 0, 0.6672, 0.25], ["F", "8f", 0.1433, 0.0895, 0.0247], ["F", "8f", 0.256, 0.3084, 0.2925]], "relaxed_in": "r²SCAN", "starting_structure": "a guess, made by putting other elements into another crystal's structure, and relaxing or resizing it with learned potentials"}, "values": {"mean_charges_e": {"Ag": 0.9, "Ru": 2.18, "F": -0.62}, "charges_of_unlike_sites_e": {"F1": -0.59, "F2": -0.64, "F3": -0.6}, "mean_basin_volumes_Å3": {"Ag": 19.3, "Ru": 10.7, "F": 13.9}}, "ground_state": {"method": "r²SCAN", "program": "our DFT code", "energy_above_hull_meV_per_atom": 0, "magnetic_order": "antiferromagnetic"}, "notes_on_the_results": {"notes": ["The basins leave out 12% of the cell, where the density is under 0.001 electrons per bohr³.", "The remaining notes are on the crystal's structure and ground state.", "An estimate puts this formula's other structure higher. It rests on a stored DFT result in our DFT code's r²SCAN+rVV10, shifted by a fit to the scale of our DFT code's r²SCAN. Only the shift depends on a structure that a learned potential relaxed.", "Without a U, the gap in r²SCAN of a compound with moments on an open d shell can be several times too narrow.", "The ground state leaves out spin–orbit coupling, which is strong on Ru, and can change or remove the moments, and with them the order and any gap."]}, "run_times": {"this_property": ["Our DFT code, r²SCAN single point with Bader charges (28 atoms, 96 k-points, spin-polarised): 1.9 min on 16 vCPUs (AMD EPYC)."]}}